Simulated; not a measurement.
{"material": "R-3m Cs₂O(0001) on R3c BaB₂O₄(11-20)", "family": "junctions of semiconductors and insulators", "design": {"substrate": "BaB2O4", "film": "Cs2O", "fit": 1}, "method": "One abrupt interface between two stoichiometric slabs in vacuum, at 0 K, with the film strained to the substrate. Indices are on the axes of each space group's standard setting. Each crystal was relaxed beforehand in r²SCAN+rVV10 in VASP. The learned potential PET-MAD ranked its faces and endings, and with D3 chose the arrangement, and but for magnetic metals and some other magnets set the film's thinning and inner displacements and each slab's far face, which DFT holds as they are. r²SCAN+rVV10 in our DFT code (PAW, 480 eV, dipole correction) relaxed up to 6 Å on each side of the interface, and the same atoms of each slab alone, for up to three pairs of endings. The values are those of the pair with the highest work of separation less the cost of its two cuts, which is the potential's less what the bare slabs gain in DFT. Band edges are those of the unstrained bulk crystals in HSE06, plus any spin–orbit shift from r²SCAN in VASP, lined up by the atoms' potentials in each slab's middle, and followed to the interface along any field there.", "check_against_measurements": {"summary": "The valence offsets were compared with published measurements on 103 pairs, whatever face was measured, and the conduction offsets on 40, many of them derived from measured gaps. They were 0.91 and 0.93 eV off (root mean square). Half of the valence offsets were within 0.38 eV, but 19 missed by over 1 eV, and the worst by 3.9 eV. Sorted afterwards, those with a face that is said to be made neutral by a partly filled plane, or with a warning of a field, did no better than predicting no change, and those with a gap of over 6 eV were about 1.2 eV off. The work and the dipole are unchecked. About a fifth of the library was added after this comparison: most of its magnets, ordered alloys and semimetals, every crystal of over 24 atoms, and those with Pr, Nd or a noble gas.", "properties": {"valence offset": {"bar": "missed, with a mean error in a change of 0.92 eV, against a bar of 0.35 and 1.76 for predicting no change", "least_change_taken_as_resolved": "0.95 eV"}, "conduction offset": {"bar": "missed, with a mean error in a change of 0.70 eV, against a bar of 0.35 and 1.42 for predicting no change", "least_change_taken_as_resolved": "0.95 eV"}}}, "known_limit": "Our DFT code often warns that a k-mesh, which is shifted off Γ, lacks the crystal's symmetry. For 107 bulk crystals with that warning, the HSE06 gaps were within 0.1 eV of VASP's. Its effect on the slabs is untested.", "warnings": ["Only those faces of BaB₂O₄ that have small cells were tried, so it may have one of lower energy.", "Nothing tests how far the two crystals would react in time, or whether this interface could be grown. Other faces, endings or oxygen contents can give very different values."], "caution": "Some of these results are doubtful; see the notes after them.", "substrate": {"formula": "BaB2O4", "space_group": "R3c", "lattice_lengths_A": [12.534, 12.534, 12.445], "face": "(11-20)", "cells_in_the_ending": 1, "outer_planes_before_relaxing": "O₂, Ba₂O at 0.5 Å, BaO at 0.9 Å, B₂O₂ at 1.3 Å", "on_the_relaxed_bare_face": "each element's outermost atom lies at a depth of 0.0 Å for O, 0.4 Å for Ba and 1.2 Å for B", "hse06_gap_eV": 6.72, "r2scan_rvv10_gap_without_spin_orbit_coupling_eV": 5.47, "spin_orbit_coupling_included": true, "bare_ionisation_energy_eV": 6.59, "bare_electron_affinity_eV": -0.13}, "film": {"formula": "Cs2O", "space_group": "R-3m", "lattice_lengths_A": [4.155, 4.155, 19.272], "face": "(0001)", "cells_in_the_ending": 1, "outer_planes_before_relaxing": "Cs, O at 1.5 Å", "on_the_relaxed_bare_face": "each element's outermost atom lies at a depth of 0.0 Å for Cs and 1.5 Å for O", "note": "The lattice lengths are the unstrained crystal's, and the bare levels the strained film's.", "hse06_gap_eV": 2.27, "r2scan_rvv10_gap_without_spin_orbit_coupling_eV": 1.58, "spin_orbit_coupling_included": true, "bare_ionisation_energy_eV": 2.24, "bare_electron_affinity_eV": -0.02}, "fit": "6 cells of Cs₂O(0001) on 1 of BaB₂O₄(11-20), with [2-1-10] along [1-10-1], in 90.1 Å² and 180 atoms; the film is strained by +0.6% and −0.1% in the plane and −0.1% along its normal", "values": {"valence_offset_eV": 3.02, "conduction_offset_eV": -1.44, "work_of_separation_J_per_m2": 0.61, "shortest_distance_across_A": 2.43, "interface_dipole_eV": -1.33, "alignment": "straddling (type I), with the lower conduction edge in Cs₂O and the higher valence edge in Cs₂O"}, "standard_errors": {}, "definitions": {"valence_offset_eV": "The film's valence edge less the substrate's.", "conduction_offset_eV": "The film's conduction edge less the substrate's.", "work_of_separation_J_per_m2": "The energy to part the interface into two relaxed slabs, with the film still strained.", "shortest_distance_across_A": "The shortest distance between an atom of the substrate and one of the film.", "interface_dipole_eV": "How far joining raises the film's levels against the substrate's, from where a common vacuum level puts them."}, "search": ["the learned potential PET-MAD, with D3's dispersion, relaxed 32 placings, and has a work of separation of 0.64 J/m² for this one", "BaB₂O₄ ends, before relaxing and in one cell of its face, in O₂, Ba₂O at 0.5 Å, BaO at 0.9 Å, B₂O₂ at 1.3 Å", "Cs₂O ends, before relaxing and in one cell of its face, in Cs, O at 1.5 Å"], "other_endings": [], "bonding": "shortest distance across 2.43 Å (O–Ba, the film's atom first); contacts within 1.17 times their covalent radii and 0.7 Å of both atoms' shortest: O–Ba 2.2 per nm² at 2.43–2.48 Å, Cs–O 12.2 per nm² at 2.86–3.61 Å, Cs–B 2.2 per nm² at 3.67–3.70 Å", "structure": {"cell_A": [[8.341, 0.0, 0.0], [-2.151, 10.797, 0.0], [0.0, 0.0, 50.4]], "symbols": "O O Ba Ba O O Ba B B O O B O O B O B O O B O O B O O B O B O O B O O B B Ba O O Ba Ba O O O O Ba Ba O O Ba B B O O B O O B O B O O B O O B O O B O B O O B O O B B Ba O O Ba Ba O O O O Ba Ba O O Ba B B O O B O O B O B O O B O O B O O B O B O O B O O B B Ba O O Ba Ba O O Cs O Cs Cs O Cs Cs O Cs Cs O Cs Cs O Cs Cs O Cs Cs O Cs Cs O Cs Cs O Cs Cs O Cs Cs O Cs Cs O Cs Cs O Cs Cs O Cs Cs O Cs Cs O Cs Cs O Cs Cs O Cs", "substrate_atoms": 126, "positions_from_the_learned_potential_A": [[5.58, 8.43, 7.37], [-0.62, 10.65, 7.76], [-0.64, 7.1, 7.8], [6.51, 3.11, 8.1], [5.52, 5.43, 8.07], [4.08, 2.24, 8.43], [1.86, 10.38, 8.41], [5.4, 8.79, 8.59], [1.13, 0.35, 8.89], [2.05, 3.55, 8.61], [3.41, 6.45, 8.68], [4.64, 5.87, 8.95], [0.0, 1.17, 9.12], [0.05, 4.83, 8.91], [3.18, 2.92, 9.13], [4.32, 9.53, 9.11], [1.16, 4.28, 9.39], [1.54, 7.83, 9.32], [6.33, 8.36, 9.61], [2.64, 7.14, 9.61], [1.93, 0.09, 10.06], [4.95, 5.73, 10.34], [-0.31, 1.73, 10.37], [3.33, 3.0, 10.54], [6.96, 2.5, 10.54], [4.14, 9.82, 10.48], [1.42, 4.38, 10.78], [6.25, 8.66, 10.96], [3.01, 10.38, 10.88], [3.11, 7.09, 10.96], [1.72, 0.65, 11.31], [0.56, 1.45, 11.42], [5.17, 9.48, 11.35], [4.25, 6.38, 11.37], [2.45, 3.67, 11.41], [-1.05, 5.35, 11.76], [-1.25, 8.18, 11.86], [2.49, 0.45, 12.35], [1.28, 8.72, 12.26], [4.97, 1.82, 12.31], [4.71, 6.33, 12.61], [2.63, 3.58, 12.72], [6.8, 3.58, 13.58], [0.54, 6.33, 13.69], [0.79, 1.94, 14.0], [5.42, 8.84, 14.05], [6.51, 0.51, 14.18], [2.94, 8.19, 14.51], [3.07, 5.41, 14.54], [6.62, 3.79, 14.87], [0.09, 6.5, 14.92], [0.98, 9.45, 14.93], [4.53, 1.53, 14.99], [5.76, 0.86, 15.2], [-1.1, 7.15, 15.24], [-1.13, 10.52, 15.36], [2.12, 8.76, 15.38], [5.51, 4.46, 15.41], [0.0, 9.97, 15.78], [2.61, 2.75, 15.8], [7.55, 3.3, 15.81], [3.71, 2.04, 16.01], [0.85, 6.03, 16.03], [6.09, 0.64, 16.54], [6.8, 7.43, 16.56], [2.3, 8.69, 16.76], [5.71, 8.14, 16.77], [5.25, 4.58, 16.79], [0.26, 9.86, 17.16], [7.37, 3.36, 17.19], [4.12, 5.12, 17.21], [4.14, 1.76, 17.33], [0.51, 6.26, 17.37], [-0.72, 6.93, 17.59], [6.23, 4.05, 17.64], [5.34, 1.1, 17.65], [1.37, 9.19, 17.7], [8.31, 0.01, 18.04], [-0.16, 2.79, 18.07], [1.27, 5.91, 18.39], [2.33, 3.44, 18.52], [3.88, 7.33, 18.57], [5.78, 0.93, 18.88], [1.55, 8.98, 18.99], [5.72, 8.98, 19.85], [1.61, 0.93, 19.96], [-0.24, 7.28, 20.23], [6.49, 3.37, 20.24], [5.45, 5.86, 20.37], [4.04, 2.74, 20.9], [2.03, 10.75, 20.8], [5.58, 9.1, 21.15], [1.17, 1.1, 21.18], [2.1, 4.04, 21.26], [3.49, 6.9, 21.24], [4.68, 6.17, 21.39], [-0.04, 1.74, 21.53], [-0.04, 5.02, 21.66], [3.22, 3.33, 21.74], [4.51, 9.75, 21.8], [1.09, 4.49, 22.1], [1.61, 8.07, 22.1], [6.52, 8.51, 22.03], [2.67, 7.33, 22.3], [1.93, 0.64, 22.27], [4.98, 5.81, 22.7], [7.86, 1.91, 22.86], [3.36, 3.3, 23.13], [6.78, 2.63, 23.13], [4.31, 9.71, 23.19], [1.28, 4.35, 23.5], [6.38, 8.41, 23.42], [3.25, 10.27, 23.73], [3.08, 6.93, 23.6], [1.53, 0.74, 23.62], [0.27, 1.3, 23.87], [5.27, 9.05, 23.96], [4.25, 6.2, 23.86], [2.4, 3.71, 24.09], [7.12, 5.12, 24.0], [-1.09, 7.73, 24.15], [2.33, 0.33, 24.57], [1.21, 8.8, 24.76], [4.78, 1.74, 24.73], [4.73, 5.87, 25.04], [2.56, 3.48, 25.36], [0.74, 8.82, 43.03], [-1.33, 7.6, 41.49], [-1.35, 10.02, 40.03], [-1.32, 7.62, 36.72], [-1.33, 10.02, 35.2], [4.93, 8.82, 33.69], [-1.28, 9.85, 30.21], [5.01, 8.77, 28.92], [-1.46, 7.35, 27.28], [2.85, 5.22, 43.03], [0.77, 4.0, 41.49], [0.76, 6.42, 40.03], [0.79, 4.02, 36.72], [0.77, 6.42, 35.2], [7.04, 5.22, 33.69], [0.81, 6.61, 30.34], [7.09, 5.18, 29.54], [0.66, 3.99, 27.67], [4.95, 1.62, 43.03], [2.88, 0.4, 41.49], [2.86, 2.82, 40.03], [2.9, 0.42, 36.72], [2.88, 2.82, 35.2], [0.8, 1.62, 33.69], [2.95, 2.8, 30.63], [0.84, 1.67, 29.65], [2.48, 0.92, 27.32], [4.91, 8.82, 43.03], [2.84, 7.6, 41.49], [2.82, 10.02, 40.03], [2.85, 7.62, 36.72], [2.84, 10.02, 35.2], [0.76, 8.82, 33.69], [2.77, 10.16, 29.21], [0.92, 8.82, 27.3], [3.12, 7.12, 27.24], [7.02, 5.22, 43.03], [4.94, 4.0, 41.49], [4.93, 6.42, 40.03], [4.96, 4.02, 36.72], [4.94, 6.42, 35.2], [2.87, 5.22, 33.69], [4.92, 6.49, 30.57], [2.76, 5.07, 29.35], [4.89, 4.14, 27.52], [0.78, 1.62, 43.03], [7.05, 0.4, 41.49], [7.04, 2.82, 40.03], [7.07, 0.42, 36.72], [7.05, 2.82, 35.2], [4.97, 1.62, 33.69], [6.83, 2.57, 30.26], [5.3, 1.48, 27.15], [5.32, 10.67, 26.52]], "relaxed_positions_A": [[5.58, 8.43, 7.37], [-0.62, 10.65, 7.76], [-0.64, 7.1, 7.8], [6.51, 3.11, 8.1], [5.52, 5.43, 8.07], [4.08, 2.24, 8.43], [1.86, 10.38, 8.41], [5.4, 8.79, 8.59], [1.13, 0.35, 8.89], [2.05, 3.55, 8.61], [3.41, 6.45, 8.68], [4.64, 5.87, 8.95], [0.0, 1.17, 9.12], [0.05, 4.83, 8.91], [3.18, 2.92, 9.13], [4.32, 9.53, 9.11], [1.16, 4.28, 9.39], [1.54, 7.83, 9.32], [6.33, 8.36, 9.61], [2.64, 7.14, 9.61], [1.93, 0.09, 10.06], [4.95, 5.73, 10.34], [-0.31, 1.73, 10.37], [3.33, 3.0, 10.54], [6.96, 2.5, 10.54], [4.14, 9.82, 10.48], [1.42, 4.38, 10.78], [6.25, 8.66, 10.96], [3.01, 10.38, 10.88], [3.11, 7.09, 10.96], [1.72, 0.65, 11.31], [0.56, 1.45, 11.42], [5.17, 9.48, 11.35], [4.25, 6.38, 11.37], [2.45, 3.67, 11.41], [-1.05, 5.35, 11.76], [-1.25, 8.18, 11.86], [2.49, 0.45, 12.35], [1.28, 8.72, 12.26], [4.97, 1.82, 12.31], [4.71, 6.33, 12.61], [2.63, 3.58, 12.72], [6.8, 3.58, 13.58], [0.54, 6.33, 13.69], [0.79, 1.94, 14.0], [5.42, 8.84, 14.05], [6.51, 0.51, 14.18], [2.94, 8.19, 14.51], [3.07, 5.41, 14.54], [6.62, 3.79, 14.87], [0.09, 6.5, 14.92], [0.98, 9.45, 14.93], [4.53, 1.53, 14.99], [5.76, 0.86, 15.2], [-1.1, 7.15, 15.24], [-1.13, 10.52, 15.36], [2.12, 8.76, 15.38], [5.51, 4.46, 15.41], [0.0, 9.97, 15.78], [2.61, 2.75, 15.8], [7.55, 3.3, 15.81], [3.71, 2.04, 16.01], [0.85, 6.03, 16.03], [6.09, 0.64, 16.54], [6.8, 7.43, 16.56], [2.3, 8.69, 16.76], [5.71, 8.14, 16.77], [5.25, 4.58, 16.79], [0.26, 9.86, 17.16], [7.37, 3.36, 17.19], [4.12, 5.12, 17.21], [4.14, 1.76, 17.33], [0.51, 6.26, 17.37], [-0.72, 6.93, 17.59], [6.23, 4.05, 17.64], [5.34, 1.1, 17.65], [1.37, 9.19, 17.7], [8.31, 0.01, 18.04], [-0.16, 2.79, 18.07], [1.27, 5.91, 18.39], [2.33, 3.44, 18.52], [3.88, 7.33, 18.57], [5.78, 0.93, 18.88], [1.55, 8.98, 18.99], [5.72, 8.98, 19.85], [1.61, 0.93, 19.96], [-0.24, 7.28, 20.27], [6.48, 3.37, 20.29], [5.47, 5.86, 20.33], [4.02, 2.75, 20.85], [2.04, 10.74, 20.87], [5.58, 9.12, 21.16], [1.16, 1.09, 21.18], [2.07, 4.04, 21.25], [3.51, 6.89, 21.21], [4.7, 6.17, 21.36], [-0.05, 1.72, 21.52], [-0.06, 5.03, 21.66], [3.2, 3.33, 21.71], [4.51, 9.78, 21.78], [1.08, 4.5, 22.1], [1.63, 8.08, 22.05], [6.53, 8.55, 22.03], [2.68, 7.32, 22.27], [1.91, 0.62, 22.27], [5.02, 5.82, 22.68], [7.84, 1.9, 22.85], [3.36, 3.29, 23.09], [6.76, 2.63, 23.1], [4.3, 9.73, 23.18], [1.28, 4.34, 23.49], [6.37, 8.42, 23.42], [3.22, 10.3, 23.69], [3.08, 6.91, 23.57], [1.52, 0.73, 23.62], [0.26, 1.3, 23.86], [5.25, 9.06, 23.96], [4.26, 6.18, 23.83], [2.41, 3.7, 24.06], [7.12, 5.11, 24.06], [-1.11, 7.72, 24.15], [2.31, 0.31, 24.58], [1.2, 8.8, 24.8], [4.77, 1.74, 24.8], [4.73, 5.84, 25.01], [2.57, 3.46, 25.33], [0.71, 8.83, 43.13], [-1.37, 7.61, 41.59], [-1.38, 10.03, 40.12], [-1.35, 7.63, 36.81], [-1.37, 10.03, 35.3], [4.9, 8.83, 33.78], [-1.32, 9.88, 30.23], [5.02, 8.74, 28.84], [-1.47, 7.31, 27.3], [2.81, 5.23, 43.13], [0.74, 4.01, 41.59], [0.72, 6.43, 40.12], [0.75, 4.03, 36.81], [0.74, 6.43, 35.3], [7.0, 5.23, 33.78], [0.79, 6.58, 30.36], [7.05, 5.17, 29.49], [0.62, 3.96, 27.66], [4.92, 1.63, 43.13], [2.85, 0.41, 41.59], [2.83, 2.83, 40.12], [2.86, 0.43, 36.81], [2.85, 2.83, 35.3], [0.77, 1.63, 33.78], [2.89, 2.82, 30.67], [0.81, 1.67, 29.58], [2.5, 0.93, 27.37], [4.88, 8.83, 43.13], [2.8, 7.61, 41.59], [2.79, 10.03, 40.12], [2.82, 7.63, 36.81], [2.8, 10.03, 35.3], [0.73, 8.83, 33.78], [2.81, 10.12, 29.26], [0.9, 8.84, 27.26], [3.12, 7.11, 27.23], [6.98, 5.23, 43.13], [4.91, 4.01, 41.59], [4.89, 6.43, 40.12], [4.93, 4.03, 36.81], [4.91, 6.43, 35.3], [2.83, 5.23, 33.78], [4.9, 6.48, 30.58], [2.74, 5.07, 29.3], [4.87, 4.14, 27.56], [0.75, 1.63, 43.13], [7.02, 0.41, 41.59], [7.0, 2.83, 40.12], [7.03, 0.43, 36.81], [7.02, 2.83, 35.3], [4.94, 1.63, 33.78], [6.82, 2.59, 30.31], [5.33, 1.45, 27.15], [5.37, 10.66, 26.57]], "largest_force_eV_per_A": 0.016}, "notes_on_the_results": {"warnings": ["The joined cell has rearranged, moving an atom of O in Cs₂O by 1.8 Å, and another search could end elsewhere."]}, "run_times": ["structure search with the learned potential PET-MAD and D3 (180 atoms): 817 s on 16 vCPUs (AMD EPYC).", "r²SCAN+rVV10 potentials and edges of a bulk crystal in our DFT code, 2 runs (3 to 42 atoms): 3 to 18 s each on 16 vCPUs (AMD EPYC).", "HSE06 band edges of a bulk crystal in our DFT code (42 atoms): 25 s on 60 vCPUs (AMD EPYC).", "HSE06 band edges of a bulk crystal in our DFT code (3 atoms): 13 s on 16 vCPUs (Intel Xeon).", "r²SCAN+rVV10 relaxation of a slab in our DFT code, 2 runs (126 to 180 atoms): 67 to 304 s each on 16 vCPUs (AMD EPYC).", "r²SCAN+rVV10 single point of a slab in our DFT code, 3 runs (54 to 180 atoms): 23 to 151 s each on 16 vCPUs (AMD EPYC).", "r²SCAN+rVV10 relaxation of a slab in our DFT code (54 atoms): 163 s on 16 vCPUs (Intel Xeon)."]}